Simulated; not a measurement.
{"material": "F-43m GaAs(110) on I-43m Li₃NbO₄(110)", "family": "junctions of semiconductors and insulators", "design": {"substrate": "Li3NbO4", "film": "GaAs", "fit": 1}, "method": "One abrupt interface between two stoichiometric slabs in vacuum, at 0 K, with the film strained to the substrate. Indices are on the axes of each space group's standard setting. Each crystal was relaxed beforehand in r²SCAN+rVV10 in VASP. The learned potential PET-MAD ranked its faces and endings, and with D3 chose the arrangement, and but for magnetic metals and some other magnets set the film's thinning and inner displacements and each slab's far face, which DFT holds as they are. r²SCAN+rVV10 in our DFT code (PAW, 480 eV, dipole correction) relaxed up to 6 Å on each side of the interface, and the same atoms of each slab alone, for up to three pairs of endings. The values are those of the pair with the highest work of separation less the cost of its two cuts, which is the potential's less what the bare slabs gain in DFT. Band edges are those of the unstrained bulk crystals in HSE06, plus any spin–orbit shift from r²SCAN in VASP, lined up by the atoms' potentials in each slab's middle, and followed to the interface along any field there.", "check_against_measurements": {"summary": "The valence offsets were compared with published measurements on 103 pairs, whatever face was measured, and the conduction offsets on 40, many of them derived from measured gaps. They were 0.91 and 0.93 eV off (root mean square). Half of the valence offsets were within 0.38 eV, but 19 missed by over 1 eV, and the worst by 3.9 eV. Sorted afterwards, those with a face that is said to be made neutral by a partly filled plane, or with a warning of a field, did no better than predicting no change, and those with a gap of over 6 eV were about 1.2 eV off. The work and the dipole are unchecked. About a fifth of the library was added after this comparison: most of its magnets, ordered alloys and semimetals, every crystal of over 24 atoms, and those with Pr, Nd or a noble gas.", "properties": {"valence offset": {"bar": "missed, with a mean error in a change of 0.92 eV, against a bar of 0.35 and 1.76 for predicting no change", "least_change_taken_as_resolved": "0.95 eV"}, "conduction offset": {"bar": "missed, with a mean error in a change of 0.70 eV, against a bar of 0.35 and 1.42 for predicting no change", "least_change_taken_as_resolved": "0.95 eV"}}}, "known_limit": "Our DFT code often warns that a k-mesh, which is shifted off Γ, lacks the crystal's symmetry. For 107 bulk crystals with that warning, the HSE06 gaps were within 0.1 eV of VASP's. Its effect on the slabs is untested.", "warnings": ["Only those faces of Li₃NbO₄ that have small cells were tried, so it may have one of lower energy.", "Nothing tests how far the two crystals would react in time, or whether this interface could be grown. Other faces, endings or oxygen contents can give very different values."], "caution": "Some of these results are doubtful; see the notes after them.", "substrate": {"formula": "Li3NbO4", "space_group": "I-43m", "lattice_lengths_A": [8.359, 8.359, 8.359], "face": "(110)", "cells_in_the_ending": 1, "outer_planes_before_relaxing": "Li₂O₂, Li₃NbO₃ at 1.4 Å, O at 1.5 Å, Li₂Nb₂O₄ at 2.9 Å (the cut goes through a plane of Li₄O₄, and leaves it partly filled, with Li₂O₂)", "on_the_relaxed_bare_face": "each element's outermost atom lies at a depth of 0.0 Å for O, 0.2 Å for Li and 1.0 Å for Nb", "hse06_gap_eV": 5.48, "r2scan_rvv10_gap_without_spin_orbit_coupling_eV": 4.44, "spin_orbit_coupling_included": true, "bare_ionisation_energy_eV": 7.25, "bare_electron_affinity_eV": 1.76}, "film": {"formula": "GaAs", "space_group": "F-43m", "lattice_lengths_A": [5.65, 5.65, 5.65], "face": "(110)", "cells_in_the_ending": 1, "outer_planes_before_relaxing": "GaAs, GaAs at 2.0 Å", "on_the_relaxed_bare_face": "each element's outermost atom lies at a depth of 0.0 Å for As and 0.6 Å for Ga", "note": "The lattice lengths are the unstrained crystal's, and the bare levels the strained film's.", "hse06_gap_eV": 1.31, "r2scan_rvv10_gap_without_spin_orbit_coupling_eV": 1.02, "spin_orbit_coupling_included": true, "bare_ionisation_energy_eV": 5.27, "bare_electron_affinity_eV": 3.97}, "fit": "2 cells of GaAs(110) on 1 of Li₃NbO₄(110), with [1-12] along [1-1-1], in 49.4 Å² and 144 atoms; the film is strained by +4.6% and +4.6% in the plane and −2.1% along its normal", "values": {"valence_offset_eV": 3.25, "conduction_offset_eV": -0.93, "work_of_separation_J_per_m2": 0.58, "shortest_distance_across_A": 1.99, "interface_dipole_eV": 1.27, "alignment": "straddling (type I), with the lower conduction edge in GaAs and the higher valence edge in GaAs"}, "standard_errors": {}, "definitions": {"valence_offset_eV": "The film's valence edge less the substrate's.", "conduction_offset_eV": "The film's conduction edge less the substrate's.", "work_of_separation_J_per_m2": "The energy to part the interface into two relaxed slabs, with the film still strained.", "shortest_distance_across_A": "The shortest distance between an atom of the substrate and one of the film.", "interface_dipole_eV": "How far joining raises the film's levels against the substrate's, from where a common vacuum level puts them."}, "search": ["the learned potential PET-MAD, with D3's dispersion, relaxed 30 placings of 2 pairs of endings, and has a work of separation of 0.62 J/m² for this one", "Li₃NbO₄ ends, before relaxing and in one cell of its face, in Li₂O₂, Li₃NbO₃ at 1.4 Å, O at 1.5 Å, Li₂Nb₂O₄ at 2.9 Å (the cut goes through a plane of Li₄O₄, and leaves it partly filled, with Li₂O₂)", "GaAs ends, before relaxing and in one cell of its face, in GaAs, GaAs at 2.0 Å"], "other_endings": ["in the same DFT with Li₃NbO₄ ending in Li₂O₂, Li₃NbO₃ at 1.5 Å, O at 1.7 Å (the cut goes through a plane of Li₄O₄, and leaves it partly filled, with Li₂O₂), which ranks 0.07 J/m² behind: valence offset +3.35 eV, conduction offset −0.83 eV, dipole +1.35 eV and work of separation 0.62 J/m², with a bare ionisation energy of 7.27 eV for Li₃NbO₄ and Ga–O nearest across (its joined cell's furthest atom, of Ga, moved 0.67 Å)"], "bonding": "shortest distance across 1.99 Å (Ga–O, the film's atom first); contacts within 1.17 times their covalent radii and 0.7 Å of both atoms' shortest: Ga–O 2.0 per nm² at 1.99 Å, As–Li 4.0 per nm² at 2.60–2.83 Å", "structure": {"cell_A": [[7.239, 0.0, 0.0], [-2.413, 6.825, 0.0], [0.0, 0.0, 56.0]], "symbols": "O O Li Li Nb Li Li O Li O O O Li Li Nb Nb O O O O O O O Li O Li Li Nb Li Li O O O O Li Li Nb Li Li O Li O O O Li Li Nb Nb O O O O O O O Li O Li Li Nb Li Li O O O O Li Li Nb Li Li O Li O O O Li Li Nb Nb O O O O O O O Li O Li Li Nb Li Li O O Ga As Ga As Ga As Ga As Ga As Ga As Ga As Ga As Ga As Ga As Ga As Ga As Ga As Ga As Ga As Ga As Ga As Ga As Ga As Ga As Ga As Ga As Ga As Ga As", "substrate_atoms": 96, "positions_from_the_learned_potential_A": [[2.94, 6.77, 7.42], [5.41, 5.03, 7.42], [4.5, 3.43, 7.63], [1.74, 5.38, 7.64], [4.22, 5.96, 8.44], [4.36, 0.78, 8.9], [-0.71, 4.37, 8.89], [3.06, 4.31, 8.65], [1.96, 2.77, 9.09], [5.42, 2.51, 8.92], [0.56, 5.94, 8.93], [0.56, 0.78, 8.95], [1.8, 5.01, 10.28], [4.12, 3.37, 10.28], [-0.38, 6.81, 10.27], [6.55, 1.91, 10.27], [5.59, 0.0, 10.26], [-1.86, 5.27, 10.26], [0.56, 3.34, 10.23], [2.96, 1.64, 10.23], [0.55, 0.78, 11.63], [0.53, 6.02, 11.71], [5.5, 2.5, 11.71], [1.9, 2.68, 11.72], [3.07, 4.34, 11.7], [-0.52, 4.25, 11.9], [4.18, 0.93, 11.9], [4.15, 5.87, 11.92], [1.68, 5.17, 13.13], [4.31, 3.31, 13.13], [5.39, 5.16, 13.14], [3.07, 6.81, 13.14], [0.66, 3.39, 13.29], [2.98, 1.75, 13.29], [-0.51, 6.72, 13.3], [6.51, 1.76, 13.3], [1.73, 2.45, 14.5], [-0.66, 4.34, 14.56], [4.31, 0.83, 14.56], [0.66, 0.93, 14.71], [4.31, 6.1, 14.74], [0.66, 5.92, 14.75], [5.36, 2.59, 14.75], [2.96, 4.19, 14.82], [6.58, 1.55, 16.17], [-0.73, 6.72, 16.17], [4.45, 3.41, 16.17], [1.73, 5.34, 16.17], [0.76, 3.41, 16.17], [2.96, 1.86, 16.17], [2.98, 6.74, 16.17], [5.36, 5.06, 16.17], [2.96, 4.19, 17.52], [5.36, 2.59, 17.59], [0.66, 5.92, 17.59], [4.31, 6.1, 17.6], [0.66, 0.93, 17.63], [4.31, 0.83, 17.79], [-0.66, 4.34, 17.79], [1.73, 2.45, 17.84], [6.51, 1.76, 19.04], [-0.51, 6.72, 19.04], [2.98, 1.75, 19.05], [0.66, 3.39, 19.05], [3.07, 6.81, 19.2], [5.39, 5.16, 19.2], [4.31, 3.31, 19.22], [1.68, 5.17, 19.22], [4.15, 5.87, 20.41], [4.17, 0.93, 20.42], [-0.51, 4.25, 20.42], [3.07, 4.35, 20.63], [1.9, 2.68, 20.63], [5.5, 2.5, 20.63], [0.52, 6.02, 20.65], [0.54, 0.78, 20.72], [1.78, 4.99, 22.06], [4.1, 3.37, 22.07], [-0.39, 6.81, 22.09], [6.55, 1.94, 22.08], [5.57, 0.01, 22.09], [5.37, 5.27, 22.1], [0.56, 3.34, 22.13], [2.94, 1.64, 22.16], [0.52, 0.77, 23.38], [0.53, 5.92, 23.45], [5.4, 2.55, 23.42], [1.91, 2.74, 23.35], [3.09, 4.37, 23.56], [-0.73, 4.36, 23.5], [4.31, 0.84, 23.42], [4.13, 5.98, 23.83], [1.68, 5.37, 24.83], [4.42, 3.4, 24.78], [5.34, 5.05, 25.05], [2.89, 6.81, 24.83], [6.08, 1.96, 47.94], [-0.91, 4.35, 48.58], [5.22, 5.14, 46.52], [0.44, 0.85, 46.45], [6.42, 1.74, 44.49], [-0.8, 4.29, 44.5], [5.22, 5.15, 42.54], [0.42, 0.86, 42.54], [6.42, 1.74, 40.58], [-0.78, 4.27, 40.58], [5.22, 5.15, 38.63], [0.42, 0.86, 38.63], [6.42, 1.74, 36.67], [-0.78, 4.27, 36.67], [5.22, 5.15, 34.71], [0.42, 0.86, 34.71], [6.42, 1.74, 32.76], [-0.78, 4.27, 32.76], [5.22, 5.16, 30.77], [0.41, 0.88, 30.8], [6.46, 1.78, 28.79], [-0.82, 4.31, 28.77], [5.04, 5.38, 26.96], [0.35, 1.04, 26.75], [1.26, 5.38, 47.94], [3.92, 0.94, 48.58], [2.81, 1.73, 46.52], [2.85, 4.26, 46.45], [1.59, 5.15, 44.49], [4.02, 0.87, 44.5], [2.8, 1.74, 42.54], [2.83, 4.27, 42.54], [1.6, 5.15, 40.58], [4.04, 0.86, 40.58], [2.8, 1.74, 38.63], [2.83, 4.27, 38.63], [1.6, 5.15, 36.67], [4.04, 0.86, 36.67], [2.8, 1.74, 34.71], [2.83, 4.27, 34.71], [1.6, 5.15, 32.76], [4.04, 0.86, 32.76], [2.8, 1.73, 30.82], [2.83, 4.27, 30.82], [1.56, 5.09, 28.86], [4.12, 0.8, 28.89], [2.49, 1.87, 27.48], [2.74, 4.22, 26.91]], "relaxed_positions_A": [[2.94, 6.77, 7.42], [5.41, 5.03, 7.42], [4.5, 3.43, 7.63], [1.74, 5.38, 7.64], [4.22, 5.96, 8.44], [4.36, 0.78, 8.9], [-0.71, 4.37, 8.89], [3.06, 4.31, 8.65], [1.96, 2.77, 9.09], [5.42, 2.51, 8.92], [0.56, 5.94, 8.93], [0.56, 0.78, 8.95], [1.8, 5.01, 10.28], [4.12, 3.37, 10.28], [-0.38, 6.81, 10.27], [6.55, 1.91, 10.27], [5.59, 0.0, 10.26], [-1.86, 5.27, 10.26], [0.56, 3.34, 10.23], [2.96, 1.64, 10.23], [0.55, 0.78, 11.63], [0.53, 6.02, 11.71], [5.5, 2.5, 11.71], [1.9, 2.68, 11.72], [3.07, 4.34, 11.7], [-0.52, 4.25, 11.9], [4.18, 0.93, 11.9], [4.15, 5.87, 11.92], [1.68, 5.17, 13.13], [4.31, 3.31, 13.13], [5.39, 5.16, 13.14], [3.07, 6.81, 13.14], [0.66, 3.39, 13.29], [2.98, 1.75, 13.29], [-0.51, 6.72, 13.3], [6.51, 1.76, 13.3], [1.73, 2.45, 14.5], [-0.66, 4.34, 14.56], [4.31, 0.83, 14.56], [0.66, 0.93, 14.71], [4.31, 6.1, 14.74], [0.66, 5.92, 14.75], [5.36, 2.59, 14.75], [2.96, 4.19, 14.82], [6.58, 1.55, 16.17], [-0.73, 6.72, 16.17], [4.45, 3.41, 16.17], [1.73, 5.34, 16.17], [0.76, 3.41, 16.17], [2.96, 1.86, 16.17], [2.98, 6.74, 16.17], [5.36, 5.06, 16.17], [2.96, 4.19, 17.52], [5.36, 2.59, 17.59], [0.66, 5.92, 17.59], [4.31, 6.1, 17.6], [0.66, 0.93, 17.63], [4.31, 0.83, 17.79], [-0.66, 4.34, 17.79], [1.73, 2.45, 17.84], [6.51, 1.76, 19.04], [-0.51, 6.72, 19.04], [2.98, 1.75, 19.05], [0.66, 3.39, 19.05], [3.07, 6.81, 19.2], [5.39, 5.16, 19.2], [4.31, 3.31, 19.22], [1.68, 5.17, 19.22], [4.15, 5.87, 20.42], [4.17, 0.92, 20.46], [-0.52, 4.24, 20.45], [3.07, 4.35, 20.63], [1.9, 2.68, 20.64], [5.5, 2.5, 20.64], [0.52, 6.02, 20.65], [0.54, 0.78, 20.72], [1.78, 5.0, 22.07], [4.12, 3.37, 22.07], [-0.4, 6.8, 22.1], [6.55, 1.92, 22.1], [5.57, 0.01, 22.08], [5.37, 5.26, 22.1], [0.56, 3.34, 22.13], [2.94, 1.63, 22.15], [0.52, 0.76, 23.37], [0.53, 5.92, 23.45], [5.4, 2.54, 23.43], [1.92, 2.75, 23.36], [3.09, 4.35, 23.55], [-0.71, 4.34, 23.54], [4.3, 0.83, 23.44], [4.13, 5.96, 23.83], [1.65, 5.37, 24.87], [4.42, 3.38, 24.8], [5.33, 5.05, 25.06], [2.9, 6.79, 24.83], [6.08, 1.98, 47.95], [-0.91, 4.36, 48.6], [5.22, 5.16, 46.53], [0.43, 0.86, 46.47], [6.41, 1.75, 44.5], [-0.81, 4.3, 44.51], [5.21, 5.16, 42.55], [0.42, 0.87, 42.55], [6.42, 1.75, 40.59], [-0.79, 4.29, 40.59], [5.21, 5.16, 38.64], [0.42, 0.87, 38.64], [6.42, 1.75, 36.68], [-0.79, 4.29, 36.68], [5.21, 5.16, 34.73], [0.42, 0.87, 34.73], [6.42, 1.75, 32.77], [-0.79, 4.29, 32.77], [5.21, 5.17, 30.79], [0.41, 0.89, 30.81], [6.47, 1.8, 28.82], [-0.82, 4.32, 28.78], [5.02, 5.4, 26.99], [0.34, 1.06, 26.77], [1.25, 5.39, 47.95], [3.91, 0.95, 48.6], [2.8, 1.74, 46.53], [2.84, 4.27, 46.47], [1.58, 5.17, 44.5], [4.02, 0.89, 44.51], [2.8, 1.75, 42.55], [2.83, 4.29, 42.55], [1.59, 5.16, 40.59], [4.04, 0.87, 40.59], [2.8, 1.75, 38.64], [2.83, 4.29, 38.64], [1.59, 5.16, 36.68], [4.04, 0.87, 36.68], [2.8, 1.75, 34.73], [2.83, 4.29, 34.73], [1.59, 5.16, 32.77], [4.04, 0.87, 32.77], [2.8, 1.74, 30.83], [2.83, 4.28, 30.83], [1.55, 5.11, 28.89], [4.13, 0.81, 28.89], [2.48, 1.88, 27.51], [2.75, 4.22, 26.93]], "largest_force_eV_per_A": 0.066}, "notes_on_the_results": {"warnings": ["Li₃NbO₄'s bare levels, and so the dipole, are those of its partly filled plane, and may be far from a real surface's. So may the line-up, where the crystals hardly bond."]}, "run_times": ["structure search with the learned potential PET-MAD and D3 (144 atoms): 292 s on 16 vCPUs (AMD EPYC).", "r²SCAN+rVV10 potentials and edges of a bulk crystal in our DFT code, 2 runs (2 to 32 atoms): 9 s each on 16 vCPUs (AMD EPYC, Intel Xeon).", "HSE06 band edges of a bulk crystal in our DFT code (32 atoms): 17 s on 60 vCPUs (AMD EPYC).", "HSE06 band edges of a bulk crystal in our DFT code (2 atoms): 11 s on 16 vCPUs (Intel Xeon).", "r²SCAN+rVV10 relaxation of a slab in our DFT code, 5 runs (48 to 144 atoms): 59 to 1,789 s each on 16 vCPUs (AMD EPYC, Intel Xeon).", "r²SCAN+rVV10 single point of a slab in our DFT code, 5 runs (48 to 144 atoms): 32 to 314 s each on 16 vCPUs (AMD EPYC, Intel Xeon)."]}